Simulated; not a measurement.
{"capacitor": "A film of polar (Pca2₁) Hf₀.₅Zr₀.₅O₂ (001), 8 cation planes thick, at the polar bulk's lattice, between Ti-ended TiN(111) electrodes, polarised upwards, with one O moved from the film's outermost layer into the electrode at the bottom face", "model": "It's a periodic stack at 0 K, which starts as one domain with abrupt, coherent interfaces, though the search may move their outermost anions. One slab of the electrode joins the film's top to the next image's bottom, which shorts the capacitor. The cell's area is 79.2 Å², each plane has 6 of the film's cations, and the electrodes are strained onto it. The alloy is one ordered arrangement, with the same composition in every layer, so its gap can differ from a random alloy's. Unless a change is named, the film starts stoichiometric, with each face ending in half of a plane of O, one for each outermost cation. Polarisation is counted from the cubic fluorite's, with every O kept between its two planes of cations.", "method": "Plane-wave PAW DFT in VASP 6.6.1 at 520 eV, with 2 irreducible k-points, Gaussian smearing of 0.15 eV and no spin. For each face the learned potential PET-MAD proposed structures, from a basin-hopping search of the registry and the outermost atoms' places, at one orientation of the electrode. Where it found several low ones, they were ranked by three DFT steps each, in a film of 6 cation planes whose middle was held as in the bulk. The whole stack's atoms and its third cell vector were then relaxed in r²SCAN+rVV10, with PET-MAD proposing the steps. Every other method is a single point on that structure. In that relaxed stack PET-MAD tried 18 anions to take, 24 places for the atom and 99 starts in which it takes the site of one of the electrode's own non-metal atoms, which goes to the face. After three DFT steps its best starts had 0.08 eV, 1.13 eV, 0.12 eV, 0.90 eV and 0.00 eV over the one that was relaxed in r²SCAN+rVV10, as a neutral cell. The defect repeats every 79 Å² (1.3×10¹⁴ cm⁻²), with its nearest image 5.2 Å away. A defect can trade electrons with the electrodes, and a charged one is then a sheet of charge, which can cost more than a dilute one would. No atom enters or leaves the cell. Where atoms took each other's sites, the defect is given where it ended. The emptied site is carried with the cation planes beside it. The bands' shifts are those of the electrostatic potential at the cations. A barrier is the distance from the Fermi level to the film's band edge, extrapolated to its outermost cations along the straight line of the electrostatic potential at its middle's atoms, whose slope is the field. In a polar (001) fluorite that line is fitted with a tail from each face, which falls to 31% a plane, so its field is the one that the middle would have without the faces' distortions. r²SCAN+rVV10's edges are those of a crystal that repeats the film's middle, on a Γ-centred mesh and without spin–orbit coupling. A layer's offset is null where it lacks a fifth or more of the bulk's anions. The outermost layer has the O on both sides of the outermost cations.", "known_errors": "Against measurements of which electrode takes more oxygen from Hf₀.₅Zr₀.₅O₂, three of four pairs are in the right order, which just misses our mark. TiN rightly comes before RuO₂, Mo and Pt, but W wrongly comes after Pt, by 0.3 eV (9%). Faces of nearly the same energy can have very different barriers, and the search can miss a lower one. Between HfO₂, Hf₀.₅Zr₀.₅O₂ and ZrO₂ on one electrode, beyond the usual shift between those films, 30% of the barriers differed by over 0.25 eV (14% of their mean), and the worst by 2.5 eV, which can reverse the change on switching. So such a difference may come from the face that was found, and not from the film or electrode.", "numerical_checks": "The relaxation took 10 DFT points, and left a largest force of 0.030 eV/Å. A single point with spin ended with moments of up to 0.26 µB, on Ti, and an energy 0.091 eV a cell lower.", "doubts": ["Some of these results are doubtful; see the notes after them."], "the_film's_bulk": {"lattice": "stress-free", "atoms_in_its_cell": 12, "that_cell's_r²SCAN+rVV10_edges_A": [5.245, 5.035, 5.057], "angles_deg": [90.0, 90.0, 90.0], "gaps_eV": {"r²SCAN+rVV10": 4.59, "PBEsol": 4.03, "LDA": 3.97, "RPBE": 4.14, "TASK": 5.33, "HSE06": 5.75}, "the_polar_phase's_r²SCAN+rVV10_polarisation_across_the_film_uC_per_cm2": 54.7, "its_PBEsol_optical_permittivity": 5.22}, "the_electrodes": {"crystal": "rock-salt TiN", "face": "Ti-ended TiN(111)", "r²SCAN+rVV10_bulk_a_b_c_A": [4.222, 4.222, 4.222], "principal_strains_to_fit_the_film_percent": [1.4, 1.2], "atomic_planes": 7, "atoms_in_its_first_plane": {"Ti": 10}}, "an_exchange_of_atoms": "The moved O has taken the site of one of the electrode's N, which ended 0.1 Å from the emptied site, at a height of -1.4 Å. So the energy is that of this exchange, which can be several eV under that of a vacancy and an interstitial.", "energy_to_make_it_eV": {"r²SCAN+rVV10": 0.32, "PBEsol": 0.35, "LDA": 0.32, "RPBE": 0.36, "the_methods_agree_in_sign": "yes", "PBEsol_on_a_finer_k-mesh": 0.36, "r²SCAN+rVV10_with_spin": 0.34}, "without_the_defect": {"outcome": "It stays polar, with 90% of the bulk's polarisation across its middle, though at a face it became distorted.", "r²SCAN+rVV10_barriers_at_the_bottom_and_top_eV": {"for_electrons": [0.93, 0.39], "for_holes": [3.65, 4.19]}, "r²SCAN+rVV10_upward_field_MV_per_cm": -3.1}, "r²SCAN+rVV10_surroundings": {"the_emptied_site": {"height_above_the_bottom_cation_plane_A": -1.38, "its_nearest_atoms_before_A": "Ti 2.16; Ti 2.16; Hf 2.18; Ti 2.26; Zr 2.41; O 2.65; O 2.87; N 2.94", "and_after_A": "N 0.11; Ti 1.96; Hf 2.13; Ti 2.18; Ti 2.26; Zr 2.35; O 2.70; O 2.82"}, "the_moved_or_added_atom": {"height_above_the_bottom_cation_plane_A": -3.91, "its_nearest_atoms_A": "Ti 2.10; Ti 2.12; Ti 2.19; Ti 2.21; Ti 2.22; Ti 2.26; O 2.78; O 2.83", "Bader_charge_e": -1.46, "depth_past_the_electrode's_first_plane_of_metal_A": 1.16}, "electrons_that_the_electrode's_own_atoms_gain_at_the_bottom_and_top_by_Bader": [0.05, 0.08], "cation_planes_from_the_bottom": {"height_A": [0.0, 2.49, 5.03, 7.56, 10.09, 12.63, 15.14, 17.45], "cations'_offset_above_their_layer's_anions_A": [null, 0.25, 0.26, 0.26, 0.26, 0.26, 0.18, null], "that_offset_in_the_bulk_A": [0.29, 0.29, 0.29, 0.29, 0.29, 0.29, 0.29, 0.29], "states_at_the_Fermi_level_per_eV_and_cation": [0.19, 0.011, 0.0016, 0.00028, 0.0012, 0.015, 0.06, 0.33], "cations'_mean_Bader_charge_e": [2.21, 2.67, 2.67, 2.67, 2.67, 2.64, 2.54, 1.96], "that_offset_without_the_defect_A": [null, 0.25, 0.26, 0.26, 0.26, 0.26, 0.18, null], "the_defect's_shift_of_the_bands_against_the_Fermi_level_eV": [0.07, 0.04, 0.04, 0.03, 0.02, 0.01, 0.0, 0.0]}}, "r²SCAN+rVV10_structure": {"formula": "O96Hf24Zr24Ti40N30", "cell_A": [[5.245, 0.0, 0.0], [0.005, 15.105, 0.0], [0.852, -7.684, 29.928]], "only_these_atoms_are_printed": "those within 4.5 Å of the defect", "the_emptied_site_x_y_z_A": [1.46, 9.16, -1.38], "atoms_x_y_z_A": "Ti 5.11 12.08 -7.59; N 3.41 12.07 -6.34; N 0.75 13.58 -6.33; N 3.37 15.10 -6.33; N 0.77 10.57 -6.31; N 3.39 9.05 -6.30; Ti 1.73 12.09 -5.17; Ti 4.18 13.68 -5.14; Ti 4.22 10.48 -5.11; Ti 1.63 15.07 -5.09; Ti 1.65 9.05 -5.04; N 2.51 13.58 -3.95; N 2.53 10.56 -3.94; O 5.18 12.08 -3.91; N 5.09 15.10 -3.88; N 5.13 9.04 -3.85; N 2.51 7.53 -3.83; N 5.12 6.03 -3.83; Ti 3.36 12.07 -2.86; Ti 0.83 13.66 -2.82; Ti 3.27 15.06 -2.76; Ti 0.89 10.45 -2.75; Ti 3.39 6.00 -2.72; Ti 3.31 9.10 -2.69; Ti 0.77 7.56 -2.68; O 1.69 12.12 -1.68; O 4.35 10.68 -1.66; O 1.48 15.04 -1.48; O 4.14 13.61 -1.46; N 1.54 9.08 -1.40; Zr 2.51 7.54 -0.03; Hf 5.24 9.82 0.01; Zr 2.62 12.48 0.10; O 3.49 5.87 0.71; O 0.87 6.50 0.80; O 0.89 11.46 0.80; O 3.53 10.91 0.87; O 4.12 8.48 1.15; O 1.47 8.88 1.30; Hf 0.24 7.52 2.52; Zr 2.87 9.86 2.55"}, "notes_on_the_results": {"doubts": ["An atom of N ended 0.1 Å from the emptied site, so the vacancy has changed its form.", "Atoms near the defect ended up to 4.3 Å from their sites, so the energy includes their moving, and it may be spread over several sites."]}, "run_times": ["r²SCAN+rVV10 relaxation of the film's bulk crystal in VASP (12 atoms): 974 s on 32 vCPUs (AMD EPYC).", "r²SCAN+rVV10, PBEsol, LDA, RPBE, TASK band edges of the film's bulk crystal in VASP (12 atoms): 110 s on 32 vCPUs (AMD EPYC).", "HSE06 band edges of the film's bulk crystal in VASP (12 atoms): 2,856 s on 32 vCPUs (AMD EPYC).", "r²SCAN+rVV10 Berry phases and PBEsol optical permittivity of the film's bulk crystal in VASP (12 atoms): 1,084 s on 32 vCPUs (AMD EPYC).", "r²SCAN+rVV10 relaxation of an electrode's bulk crystal in VASP (8 atoms): 752 s on 16 vCPUs (AMD EPYC).", "search for an interface's structure with the learned potential PET-MAD, 2 runs (142 atoms): 795 to 835 s each on 32 vCPUs (AMD EPYC).", "first relaxation of a capacitor with the learned potential PET-MAD, 8 runs (178 to 214 atoms): 18 to 47 s each on 8 vCPUs (AMD EPYC, Intel Xeon).", "r²SCAN+rVV10 relaxation of a capacitor in VASP, with steps from PET-MAD, 15 runs (178 to 214 atoms): 3,230 to 9,263 s each on 32 vCPUs (AMD EPYC, Intel Xeon).", "search for a defect's site with the learned potential PET-MAD, 4 runs (214 atoms): 269 to 578 s each on 32 vCPUs (AMD EPYC, Intel Xeon).", "r²SCAN+rVV10 single point of a capacitor in VASP, with Bader charges by critic2, 2 runs (214 atoms): 2,078 to 2,504 s each on 32 vCPUs (AMD EPYC, Intel Xeon).", "PBEsol, LDA, RPBE single points of a capacitor in VASP, 2 runs (214 atoms): 1,516 to 2,857 s each on 32 vCPUs (AMD EPYC, Intel Xeon).", "PBEsol single point of a capacitor in VASP, 2 runs (214 atoms): 2,593 to 3,536 s each on 32 vCPUs (AMD EPYC, Intel Xeon).", "r²SCAN+rVV10 single point of a capacitor with spin in VASP, 2 runs (214 atoms): 3,393 to 5,934 s each on 32 vCPUs (AMD EPYC).", "TASK single point of a capacitor in VASP (214 atoms): 1,863 s on 32 vCPUs (AMD EPYC).", "r²SCAN+rVV10 band edges and Berry phase of a crystal that repeats the film's middle in VASP (12 atoms): 80 s on 32 vCPUs (AMD EPYC)."]}